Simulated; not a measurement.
{"material": "Pm-3m VIr₃(100) on Fm-3m SrO(100)", "family": "metals on semiconductors and insulators", "design": {"substrate": "SrO", "film": "VIr3", "fit": 1}, "method": "One abrupt interface between two stoichiometric slabs in vacuum, at 0 K, with the film strained to the substrate. Indices are on the axes of each space group's standard setting. Each crystal was relaxed beforehand in r²SCAN+rVV10 in VASP. The learned potential PET-MAD ranked its faces and endings, and with D3 chose the arrangement, and but for magnetic metals and some other magnets set the film's thinning and inner displacements and each slab's far face, which DFT holds as they are. r²SCAN+rVV10 in our DFT code (PAW, 480 eV, dipole correction) relaxed up to 6 Å on each side of the interface, and the same atoms of each slab alone, for up to three pairs of endings. The values are those of the pair with the highest work of separation less the cost of its two cuts, which is the potential's less what the bare slabs gain in DFT. Band edges are those of the unstrained bulk crystals in HSE06, plus any spin–orbit shift from r²SCAN in VASP, lined up by the atoms' potentials in each slab's middle, and followed to the interface along any field there.", "check_against_measurements": {"summary": "The barriers were compared with published measurements on 249 pairs, whatever face was measured and with a pair's two barriers related by its measured gap, and were 0.45 eV off for electrons and 0.53 for holes (root mean square), with the largest misses on wide gaps. Their differences between two substrates under one metal beat predicting none, though for electrons only narrowly without the gaps of over 5 eV, but those between two metals on one substrate didn't: they were 0.44 eV off against 0.38, though 70% of those measured at 0.2 eV or more had the right sign. The works were compared with those of 62 pairs, mostly from liquid drops on ceramics or glass and then raised by 28% (the median by which the solid metals' calculated surface energies exceed their liquids' measured surface tensions), and were 0.76 J/m² too high on average, most of all on nitrides, SiC and diamond, and their differences were worse than predicting none (1.04 against 0.54 J/m²). The dipole is unchecked. Where two metals' barriers were calculated to differ by 0.65 eV or more, the measured difference was typically a third of that, so a ranking of metals is the calculation's, and may not hold in real contacts. The 25 electron barriers that were calculated at 0.6 eV or less, with 1.5 eV or more for holes, were 0.5 eV too low on average. About a fifth of the library was added after this comparison: most of its magnets, ordered alloys and semimetals, every crystal of over 24 atoms, and those with Pr, Nd or a noble gas. Eleven electron barriers with those metals, seven of them Cr's, were then 0.77 eV off, or 0.43 without Cr on BN, which was 2.2 eV too low. Three more were stopped unfinished.", "properties": {"electron barrier": {"bar": "missed, with an error in a change of substrate of 0.63 eV, against a bar of 0.40 and 1.31 for predicting no change", "least_change_taken_as_resolved": "0.65 eV"}, "hole barrier": {"bar": "missed, with an error in a change of substrate of 0.80 eV, against a bar of 0.40 and 1.71 for predicting no change", "least_change_taken_as_resolved": "0.8 eV"}}, "failed": {"a barrier's change between two metals on one substrate": "an error of 0.44 eV, against a bar of 0.40 and 0.38 for predicting no change", "work of separation": "an error in a change of 1.04 J/m², against a bar of 0.45 and 0.54 for predicting no change"}}, "known_limit": "Against measurements of liquid metals on crystals with a gap, this method's works of separation did worse than predicting no change. They are those of ideal, clean faces, and can be many times the measured ones, above all on diamond, SiC and nitrides. Our DFT code often warns that a k-mesh, which is shifted off Γ, lacks the crystal's symmetry. For 107 bulk crystals with that warning, the HSE06 gaps were within 0.1 eV of VASP's. Its effect on the slabs is untested.", "warnings": ["Nothing tests how far the two crystals would react in time, or whether this interface could be grown. Other faces, endings or oxygen contents can give very different values."], "caution": "Some of these results are doubtful; see the notes after them.", "substrate": {"formula": "SrO", "space_group": "Fm-3m", "lattice_lengths_A": [5.149, 5.149, 5.149], "face": "(100)", "cells_in_the_ending": 1, "outer_planes_before_relaxing": "SrO, SrO at 2.6 Å", "on_the_relaxed_bare_face": "each element's outermost atom lies at a depth of 0.0 Å for Sr and 0.1 Å for O", "hse06_gap_eV": 4.77, "r2scan_rvv10_gap_without_spin_orbit_coupling_eV": 3.75, "spin_orbit_coupling_included": true, "bare_ionisation_energy_eV": 4.81, "bare_electron_affinity_eV": 0.04}, "film": {"formula": "VIr3", "space_group": "Pm-3m", "lattice_lengths_A": [3.8, 3.8, 3.8], "face": "(100)", "cells_in_the_ending": 1, "outer_planes_before_relaxing": "VIr, Ir₂ at 1.9 Å", "on_the_relaxed_bare_face": "each element's outermost atom lies at a depth of 0.0 Å for Ir and 0.0 Å for V", "note": "The lattice lengths are the unstrained crystal's, and the bare levels the strained film's.", "bare_work_function_eV": 5.35}, "fit": "1 cell of VIr₃(100) on 1 of SrO(100), with [001] along [011], in 13.3 Å² and 30 atoms; the film is strained by −4.2% and −4.2% in the plane and +3.0% along its normal", "values": {"electron_barrier_eV": 0.6, "hole_barrier_eV": 4.17, "work_of_separation_J_per_m2": 1.82, "shortest_distance_across_A": 2.11, "interface_dipole_eV": 4.71}, "standard_errors": {}, "definitions": {"electron_barrier_eV": "The substrate's conduction edge less the Fermi level.", "hole_barrier_eV": "The Fermi level less the substrate's valence edge.", "work_of_separation_J_per_m2": "The energy to part the interface into two relaxed slabs, with the film still strained.", "shortest_distance_across_A": "The shortest distance between an atom of the substrate and one of the film.", "interface_dipole_eV": "How far joining raises the film's levels against the substrate's, from where a common vacuum level puts them."}, "search": ["the learned potential PET-MAD, with D3's dispersion, relaxed 32 placings of 2 pairs of endings, and has a work of separation of 2.10 J/m² for this one", "SrO ends, before relaxing and in one cell of its face, in SrO, SrO at 2.6 Å", "VIr₃ ends, before relaxing and in one cell of its face, in VIr, Ir₂ at 1.9 Å"], "other_endings": ["in the same DFT with VIr₃ ending in Ir₂, VIr at 1.9 Å, which ranks 0.63 J/m² behind: electron barrier 2.23 eV, hole barrier 2.54 eV, dipole +3.01 eV and work of separation 1.11 J/m², with a bare work function of 5.28 eV for VIr₃ and Ir–O nearest across (its joined cell's furthest atom, of V, moved 0.14 Å)"], "bonding": "shortest distance across 2.11 Å (V–O, the film's atom first); contacts within 1.17 times their covalent radii and 0.7 Å of both atoms' shortest: V–O 7.5 per nm² at 2.11 Å, Ir–Sr 7.5 per nm² at 2.77 Å", "structure": {"cell_A": [[3.641, 0.0, 0.0], [0.0, 3.641, 0.0], [0.0, 0.0, 44.8]], "symbols": "Sr O Sr O Sr O Sr O Sr O Sr O Sr O Ir Ir V Ir Ir Ir V Ir Ir Ir V Ir Ir Ir V Ir", "substrate_atoms": 14, "positions_from_the_learned_potential_A": [[3.64, 0.0, 6.52], [1.82, 1.82, 6.59], [1.82, 1.82, 9.07], [3.64, 0.0, 9.07], [0.0, 0.0, 11.65], [1.82, 1.82, 11.65], [1.82, 1.82, 14.23], [0.0, 0.0, 14.23], [0.0, 0.0, 16.8], [1.82, 1.82, 16.8], [1.82, 1.82, 19.33], [0.0, 3.64, 19.37], [3.63, 3.63, 21.94], [1.82, 1.81, 22.17], [0.16, 1.84, 38.28], [1.98, 0.01, 38.28], [1.98, 1.83, 36.43], [0.16, 0.02, 36.42], [0.16, 1.84, 34.46], [1.98, 0.02, 34.46], [1.98, 1.84, 32.51], [0.16, 0.02, 32.51], [0.16, 1.84, 30.56], [1.98, 0.01, 30.56], [1.98, 1.83, 28.53], [0.16, 0.01, 28.62], [0.17, 1.84, 26.68], [1.99, 0.02, 26.67], [1.79, 1.81, 24.15], [0.18, 0.02, 24.74]], "relaxed_positions_A": [[3.64, 0.0, 6.52], [1.82, 1.82, 6.59], [1.82, 1.82, 9.07], [3.64, 0.0, 9.07], [0.0, 0.0, 11.65], [1.82, 1.82, 11.65], [1.82, 1.82, 14.23], [0.0, 0.0, 14.23], [0.0, 0.0, 16.8], [1.82, 1.82, 16.8], [1.84, 1.82, 19.37], [0.02, 3.64, 19.34], [3.69, 3.64, 21.91], [1.88, 1.82, 22.11], [0.09, 1.83, 38.23], [1.91, 0.01, 38.23], [1.91, 1.82, 36.38], [0.09, 0.01, 36.37], [0.09, 1.83, 34.41], [1.91, 0.01, 34.41], [1.91, 1.83, 32.47], [0.08, 0.01, 32.47], [0.09, 1.83, 30.51], [1.91, 0.0, 30.51], [1.91, 1.83, 28.47], [0.08, 0.01, 28.55], [0.09, 1.83, 26.59], [1.9, 0.01, 26.59], [1.9, 1.83, 24.22], [0.07, 0.0, 24.68]], "largest_force_eV_per_A": 0.065}, "notes_on_the_results": {"warnings": ["The slab of SrO carries a field, by which its levels are put 0.33 eV lower at the interface than in its middle. The values are less sure for that."]}, "run_times": ["structure search with the learned potential PET-MAD and D3 (30 atoms): 234 s on 16 vCPUs (AMD EPYC).", "r²SCAN+rVV10 potentials and edges of a bulk crystal in our DFT code (2 atoms): 6 s on 16 vCPUs (Intel Xeon).", "HSE06 band edges of a bulk crystal in our DFT code (2 atoms): 6 s on 16 vCPUs (Intel Xeon).", "r²SCAN+rVV10 relaxation of a slab in our DFT code (30 atoms): 998 s on 16 vCPUs (Intel Xeon).", "r²SCAN+rVV10 single point of a slab in our DFT code (30 atoms): 2,135 s on 16 vCPUs (Intel Xeon).", "r²SCAN+rVV10 relaxation of a slab in our DFT code, 4 runs (14 to 30 atoms): 20 to 148 s each on 16 vCPUs (AMD EPYC).", "r²SCAN+rVV10 single point of a slab in our DFT code, 4 runs (14 to 30 atoms): 15 to 94 s each on 16 vCPUs (AMD EPYC)."]}